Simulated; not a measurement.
{"formula": "V3P2", "space_group": "P4/m", "property": "plasma frequency and Fermi velocity", "method": {"name": "r²SCAN", "program": "The DFT code and BoltzTraP2 26.3.1", "known_error": "In our tests on 28 metals, its plasma frequencies missed the measured ones by 13% in the median and were mostly too high, most of all in the magnets Fe and FeSn, at 1.7 and 2.6 times the measured."}, "notes": ["BoltzTraP2 interpolated the bands from 780 irreducible k-points. The sums over the Fermi surface are at 300 K, without spin–orbit coupling. The plasma frequency is Drude's, unscreened. All electrons are taken to have one mean free path λ, which isn't calculated. Correlations that make electrons heavier are left out.", "These are the figures of the magnetic order that is given, and can change much with that order.", "The remaining notes are on the crystal's structure and ground state.", "r²SCAN can give a metal moments that are too large, or that the real one lacks, and can choose the wrong order."], "caution": "The crystal's structure or ground state is in some doubt; see the notes after the results.", "values": {"plasma_frequency_eV": 1.8, "rms_fermi_velocity_1e5_m_per_s": 1.97, "resistivity_times_mean_free_path_1e-16_ohm_m2": 32.9, "lowest_plasma_frequency_eV": 1.68, "highest_plasma_frequency_eV": 2.0, "resistivity_times_mean_free_path_along_best_axis_1e-16_ohm_m2": 27.2, "resistivity_times_mean_free_path_along_worst_axis_1e-16_ohm_m2": 36.9, "spin_polarisation_of_current_percent": 16}, "structure": {"cell": {"a": 9.099, "c": 3.174}, "sites": [["V", "1a", 0, 0, 0], ["V", "1d", 0.5, 0.5, 0.5], ["V", "2e", 0, 0.5, 0], ["V", "4j", 0.3129, 0.3675, 0], ["V", "4k", 0.1043, 0.784, 0.5], ["P", "4j", 0.0868, 0.2523, 0], ["P", "4k", 0.219, 0.5444, 0.5]], "relaxed_in": "r²SCAN", "starting_structure": "a guess, made by putting other elements into another crystal's structure, and relaxing or resizing it with learned potentials"}, "ground_state": {"method": "r²SCAN", "program": "dft", "energy_above_hull_meV_per_atom": 0, "magnetic_order": "ferrimagnetic", "kind_of_order_is_decided_in_this_method": false}, "notes_on_the_results": {"notes": ["The plasma frequency is 1.68 eV in the ab plane and 2.00 along c, with a root mean square of 1.80.", "The resistivity times λ is 36.9 × 10⁻¹⁶ Ω m² in the ab plane and 27.2 along c, with a harmonic mean of 32.9.", "The mean plasma frequency is 1.37 eV for the majority spin and 1.17 eV for the minority spin, which add in squares. In these sums the two spins have 0.29 and 0.13 states per eV and atom, with root-mean-square velocities of 1.80 and 2.33 × 10⁵ m/s. With one relaxation time, the current's spin polarisation is 16%, in favour of the majority spin.", "The remaining notes are on the crystal's structure and ground state.", "The magnetic order is undecided, since the lowest states are too close to rank with confidence."]}, "run_times": {"this_property": ["r²SCAN single point with band energies, 8 runs (20 atoms, 320 k-points, spin-polarised): from 28 s (bands at 50 k-points) to 63 s (bands at 320 k-points) on 16 vCPUs (AMD EPYC), summing to 6.4 min.", "BoltzTraP2, band interpolation and Boltzmann transport, 4 runs (20 atoms): from 5 s (24 bands, 50 irreducible k-points) to 9 s (25 bands, 780 irreducible k-points) on 4 vCPUs (AMD EPYC), summing to 25 s.", "Together these used 1.7 vCPU-hours."]}}